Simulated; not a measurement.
{"series": "Pairs of Ca on a site of Ga with a defect between the sites in β-Ga2O3, at the charge +1", "what_changes": "the partner", "about": "These values are gathered from the members' own records, and the series may have further members that aren't given here. A pair of members is compared in the methods that have both. The methods disagree on it if two put it in opposite orders, each by more than any stated margin, and it's otherwise too close to tell if one is within that margin. Signs are counted likewise. A percentage is null where the mean size is within the margin. Agreement between methods doesn't show that they're right.", "quantities": [{"quantity": "the relaxation volume with the Fermi level tied to the conduction band's edge, in Å³", "methods_and_checks": ["Plane-wave PAW DFT, from supercells' stresses, with each method on its own lattice. Against measurements, and as a share of their mean size, HSE06 missed the volumes of 12 dopants in Si, Ge, GaAs and diamond by 20% on average, the pressure shifts of 16 levels in Si, Ge, GaAs and InP by 19%, and the traceless dipoles of 6 defects in Si and diamond by 26%, with every clear sign right. Most of those levels' shifts are largely the band's own. No other host was checked, and so no oxide or nitride."], "members": [{"member": "an interstitial H", "HSE06": 21.6, "DD-r²SCAN": 21.3, "HSEsol": 18.0}, {"member": "an interstitial Li", "HSE06": 26.7, "DD-r²SCAN": 26.4, "HSEsol": 23.5}], "agreement": {"margin": 0.7, "all methods": {"on_each_member's_sign": {"agree": 2, "disagree": 0}, "on_each_pair's_order": {"agree": 1, "disagree": 0}}, "DD-r²SCAN against HSE06": {"on_each_member's_sign": {"agree": 2, "disagree": 0}, "on_each_pair's_order": {"agree": 1, "disagree": 0}, "mean_difference": -0.3, "mean_absolute_difference_as_percent_of_the_mean_size": 1.2, "mean_absolute_difference_in_changes_between_members_as_percent_of_their_mean_size": 0.0}, "HSEsol against HSE06": {"on_each_member's_sign": {"agree": 2, "disagree": 0}, "on_each_pair's_order": {"agree": 1, "disagree": 0}, "mean_difference": -3.4, "mean_absolute_difference_as_percent_of_the_mean_size": 14.1, "mean_absolute_difference_in_changes_between_members_as_percent_of_their_mean_size": 7.8}}}]}